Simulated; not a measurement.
{"formula": "SnSb", "space_group": "I4mm", "property": "plasma frequency and Fermi velocity", "method": {"name": "r²SCAN+rVV10", "program": "The DFT code and BoltzTraP2 26.3.1", "known_error": "In our tests on 28 metals, its plasma frequencies missed the measured ones by 13% in the median and were mostly too high, most of all in the magnets Fe and FeSn, at 1.7 and 2.6 times the measured."}, "notes": ["BoltzTraP2 interpolated the bands from 301 irreducible k-points. The sums over the Fermi surface are at 300 K, without spin–orbit coupling. The plasma frequency is Drude's, unscreened. All electrons are taken to have one mean free path λ, which isn't calculated. Correlations that make electrons heavier are left out."], "values": {"plasma_frequency_eV": 7.07, "rms_fermi_velocity_1e5_m_per_s": 13.6, "resistivity_times_mean_free_path_1e-16_ohm_m2": 14.2, "lowest_plasma_frequency_eV": 2.8, "highest_plasma_frequency_eV": 8.43, "resistivity_times_mean_free_path_along_best_axis_1e-16_ohm_m2": 10.2, "resistivity_times_mean_free_path_along_worst_axis_1e-16_ohm_m2": 68.3}, "structure": {"cell": {"a": 4.216, "c": 6.707}, "sites": [["Sn", "2a", 0, 0, 0], ["Sb", "2a", 0, 0, 0.4291]], "relaxed_in": "r²SCAN+rVV10", "starting_structure": "a guess, made by putting other elements into another crystal's structure, and relaxing or resizing it with learned potentials"}, "ground_state": {"method": "r²SCAN+rVV10", "program": "dft", "energy_above_hull_meV_per_atom": 0, "magnetic_order": "none"}, "notes_on_the_results": {"notes": ["The plasma frequency is 8.43 eV in the ab plane and 2.80 along c, with a root mean square of 7.07. On their own k-mesh, these sums have 0.31 states per eV and atom at the Fermi level.", "The resistivity times λ is 10.2 × 10⁻¹⁶ Ω m² in the ab plane and 68.3 along c, with a harmonic mean of 14.2."]}, "run_times": {"this_property": ["r²SCAN+rVV10 single point with band energies, 3 runs (2 atoms, 800 k-points): from 9 s (bands at 126 k-points) to 13 s (bands at 320 k-points) on 4 vCPUs (AMD EPYC), summing to 33 s.", "BoltzTraP2, band interpolation and Boltzmann transport, 2 runs (2 atoms, 2 bands): 6 s (126 irreducible k-points) and 6 s (301 irreducible k-points) on 4 vCPUs (AMD EPYC).", "Together these used 3.0 vCPU-minutes."]}}